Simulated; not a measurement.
{"formula": "Rb3Ag2O4", "space_group": "Cmcm", "property": "Bader charges", "method": {"name": "r²SCAN, with Bader's analysis of the density", "program": "our DFT code", "known_error": "In our tests on over 100 crystals, our DFT code's and VASP's mean charges of an element differed by 0.01 e in the median, and by about 0.3 e at most, in perchlorates, where our DFT code's match a calculation with all the electrons."}, "notes": ["Sites are numbered by element in the order of the structure's list, and are given only where an element's atoms differ by 0.05 e or more.", "A Bader charge is not an oxidation state: in a salt it's usually smaller, and in an alloy it also counts how the atoms share the space.", "Our own script averages the atoms' charges, and gives any maximum of the density on a bond between two like atoms of a non-metal or metalloid to those atoms.", "The remaining notes are on the crystal's structure and ground state.", "r²SCAN can choose the wrong magnetic order, or give one to a crystal that really has none."], "caution": "The crystal's structure or ground state is in some doubt; see the notes after the results.", "structure": {"cell": {"a": 6.427, "b": 9.646, "c": 11.942}, "sites": [["Rb", "4c", 0, 0.3072, 0.25], ["Rb", "8f", 0, 0.3474, 0.5681], ["Ag", "4a", 0, 0, 0], ["Ag", "4c", 0, 0.9328, 0.25], ["O", "16h", 0.212, 0.0709, 0.6094]], "relaxed_in": "r²SCAN", "starting_structure": "a guess, made by putting other elements into another crystal's structure, and relaxing or resizing it with learned potentials"}, "values": {"mean_charges_e": {"Rb": 0.83, "Ag": 0.89, "O": -1.07}, "charges_of_unlike_sites_e": {"Ag1": 1.02, "Ag2": 0.76}, "mean_basin_volumes_Å3": {"Rb": 26.8, "Ag": 19.9, "O": 15.9}}, "ground_state": {"method": "r²SCAN", "program": "our DFT code", "energy_above_hull_meV_per_atom": 0, "magnetic_order": "antiferromagnetic"}, "notes_on_the_results": {"notes": ["The remaining notes are on the crystal's structure and ground state.", "The crystal's relaxation began in space group Amm2 with 18 atoms in the primitive cell, and ended within 0.03 Å of the higher symmetry of space group Cmcm.", "Without a U, the gap in r²SCAN of a compound with moments on an open d shell can be several times too narrow."]}, "run_times": {"this_property": ["Our DFT code, r²SCAN single point with Bader charges (36 atoms, 72 k-points, spin-polarised): 5.2 min on 16 vCPUs (Intel Xeon)."]}}